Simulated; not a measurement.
{"formula": "RaBe3O4", "space_group": "P-62c", "property": "Bader charges", "method": {"name": "r²SCAN, with Bader's analysis of the density", "program": "our DFT code", "known_error": "In our tests on over 100 crystals, our DFT code's and VASP's mean charges of an element differed by 0.01 e in the median, and by about 0.3 e at most, in perchlorates, where our DFT code's match a calculation with all the electrons."}, "notes": ["Sites are numbered by element in the order of the structure's list, and are given only where an element's atoms differ by 0.05 e or more.", "A Bader charge is not an oxidation state: in a salt it's usually smaller, and in an alloy it also counts how the atoms share the space.", "Our own script averages the atoms' charges, and gives any maximum of the density on a bond between two like atoms of a non-metal or metalloid to those atoms.", "The values leave out spin–orbit coupling.", "The remaining notes are on the crystal's structure and ground state.", "Nearly all the compounds of Ra from which the hull is built are copies of like elements' compounds, so a missing competing phase is likelier than usual.", "The gap in r²SCAN is typically 20 to 30% too narrow, by our tests.", "With spin–orbit coupling a gap in r²SCAN is usually too narrow, so it needn't be nearer the real one than the gap without."], "values": {"mean_charges_e": {"Ra": 1.6, "Be": 1.75, "O": -1.71}, "charges_of_unlike_sites_e": {"O1": -1.66, "O2": -1.73}, "mean_basin_volumes_Å3": {"Ra": 25.4, "Be": 1.5, "O": 14.9}}, "structure": {"cell": {"a": 4.69, "c": 9.409}, "sites": [["Ra", "2c", "1/3", "2/3", 0.25], ["Be", "2a", 0, 0, 0], ["Be", "4f", "1/3", "2/3", 0.5704], ["O", "2d", "2/3", "1/3", 0.25], ["O", "6g", 0.332, 0, 0]], "relaxed_in": "r²SCAN", "starting_structure": "a guess, made by putting other elements into another crystal's structure, with its cell estimated from like compounds, by learned potentials and a fit to DFT's volumes"}, "ground_state": {"method": "r²SCAN", "program": "our DFT code", "energy_above_hull_meV_per_atom": 10, "magnetic_order": "none"}, "run_times": {"this_property": ["Our DFT code, r²SCAN single point with Bader charges (16 atoms, 256 k-points): 22 s on 4 vCPUs (Intel Xeon)."]}}